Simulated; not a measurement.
{"title": "Mo dissolved in V₂AlC", "series": ["Guests in V₂AlC, between the sites", "Guests in V₂AlC, on the Al site", "Guests in V₂AlC, on the V site", "Mo in conducting carbides, between the sites", "Mo in conducting carbides, on a metal's site"], "method": "Plane-wave PAW DFT in our DFT code, in a neutral periodic cell of the ideal crystal, of fixed size, at 0 K, with no zero-point energy or spin–orbit coupling. The learned potential PET-OMat-S 1.0 proposed starting structures, and gives none of the values. r²SCAN relaxed them with quicker settings: a 2×2×2 k-mesh, a smearing of 0.2 eV, coarser grids, larger cores for a host's late metals, and plane waves that fade out around 390 eV. r²SCAN's energies are single points at those structures, on a 6×6×5 mesh (interpolated from a coarser one) with that cutoff at 450 eV and a search for lower electronic and magnetic states, and are extrapolated from a smearing of 0.1 eV to none. PBEsol, RPBE and optB86b-vdW gave single points on the coarse mesh, with spin only where r²SCAN has moments and with those structures stretched to each one's own lattice, and take r²SCAN's correction for the mesh.", "definitions": "A solution energy is that of putting one guest atom in the crystal, and is positive where that costs energy. The guest comes from body-centred cubic Mo. A removed host atom joins its own pure element (body-centred cubic V; face-centred cubic Al; diamond), so energies for different sites aren't for one equilibrium. A relaxation volume is by how much the defect would swell the crystal at a fixed shape (which the bulk modulus also assumes), from the cell's pressure. The strain energy is roughly what that swelling would take off the solution energy, and hasn't been taken off.", "known_errors": "These solution energies haven't been checked against measurements. In tests, a final mesh 1.6 times as dense moved 9 solution energies by 0.03 eV on average (0.9% of their size, and 0.06 eV at most). Cells of twice the size moved 15 solution energies by 0.05 eV on average (1.4% of their size, and 0.19 eV at most). VASP in our DFT code's place moved 9 solution energies by 0.01 eV on average (0.3% of their size, and 0.03 eV at most).", "host": {"name": "V₂AlC", "structure": "layered MAX phase", "space_group": "P6_3/mmc (194)", "r²SCAN lattice constants, Å": [2.886, 2.886, 13.119], "r²SCAN bulk modulus, GPa": 185, "supercell": "128 sites, at least 11.54 Å from their images", "formation energy, eV per atom": {"r²SCAN": -0.62, "PBEsol": -0.58, "RPBE": -0.56, "optB86b-vdW": -0.57}}, "sites": {"on the V site": {"solution energy, eV": {"against pure V": {"r²SCAN": 0.76, "PBEsol": 0.63, "RPBE": 0.61, "optB86b-vdW": 0.64}}, "agreement": "r²SCAN, PBEsol, RPBE and optB86b-vdW put it from 0.61 to 0.76 eV, a spread of 20% of r²SCAN's value.", "in r²SCAN": {"guest's nearest atoms' distances, Å": {"C": [2.08, 2.08, 2.08]}, "guest's moment, μB": 0.0, "relaxation volume, Å³": 3.2, "those distances in the perfect crystal, Å": {"C": [2.01, 2.01, 2.01]}, "guest's distance from the site, Å": 0.06, "largest move of a host atom, Å": 0.04, "strain energy of the fixed cell, eV": 0.0, "atoms around the guest (x y z from it, Å)": "C 1.47 0.85 -1.21; C 0.00 -1.70 -1.21; C -1.47 0.85 -1.21; Al -1.47 -0.85 2.12; Al 0.00 1.70 2.11; Al 1.47 -0.85 2.11; V 0.00 1.67 -2.31; V 1.45 -0.84 -2.31; V -1.45 -0.84 -2.31; V 1.45 2.51 -0.06; V 2.90 0.00 -0.06; V 1.45 -2.51 -0.06; V -1.45 -2.51 -0.06; V -2.90 0.00 -0.06; V -1.45 2.51 -0.06"}}, "on the Al site": {"solution energy, eV": {"against pure Al": {"r²SCAN": 1.11, "PBEsol": 1.17, "RPBE": 1.08, "optB86b-vdW": 1.13}}, "agreement": "r²SCAN, PBEsol, RPBE and optB86b-vdW put it from 1.08 to 1.17 eV, a spread of 8% of r²SCAN's value.", "in r²SCAN": {"guest's nearest atoms' distances, Å": {"V": [2.72, 2.73, 2.73, 2.73, 2.73, 2.73], "Al": [2.85, 2.85, 2.85, 2.85, 2.86, 2.86]}, "guest's moment, μB": 0.0, "relaxation volume, Å³": 1.5, "those distances in the perfect crystal, Å": {"V": [2.72, 2.72, 2.72, 2.72, 2.72, 2.72], "Al": [2.89, 2.89, 2.89, 2.89, 2.89, 2.89]}, "guest's distance from the site, Å": 0.01, "largest move of a host atom, Å": 0.04, "strain energy of the fixed cell, eV": 0.0, "atoms around the guest (x y z from it, Å)": "V 1.43 0.82 2.17; V 1.43 0.82 -2.17; V -0.01 -1.66 2.17; V -1.44 0.82 2.17; V -0.01 -1.66 -2.17; V -1.44 0.82 -2.17; Al 2.85 0.01 0.00; Al 1.43 2.47 0.00; Al -1.44 2.46 0.00; Al 1.41 -2.48 0.00; Al -2.86 0.00 0.00; Al -1.43 -2.48 0.00"}}, "added, as an interstitial": {"solution energy, eV": {"r²SCAN": 4.53, "PBEsol": 4.53, "RPBE": 4.25, "optB86b-vdW": 4.3}, "agreement": "r²SCAN, PBEsol, RPBE and optB86b-vdW put it from 4.25 to 4.53 eV, a spread of 6% of r²SCAN's value.", "in r²SCAN": {"form": "The guest is on a site of Al, 0.46 Å from its centre. Empty or shared site: Al (3.3 Å from the guest). An atom of Al (2.4 Å from the guest) lies off the sites, 2.29 Å from an atom of Al. An atom of Al (4.7 Å from the guest) lies off the sites, 2.28 Å from an atom of Al.", "guest's nearest atoms' distances, Å": {"Al": [2.45, 2.5, 2.63, 2.82, 3.03, 3.16], "V": [2.62, 2.62, 2.64, 2.64, 3.08, 3.08]}, "guest's moment, μB": 0.0, "relaxation volume, Å³": 18.3, "atoms around the guest (x y z from it, Å)": "Al 2.45 -0.12 0.00; Al -2.49 -0.24 0.00; V -1.01 -1.02 -2.19; V -1.01 -1.02 2.19; Al -1.03 2.42 0.00; V 0.44 1.48 -2.15; V 0.44 1.48 2.15; Al -1.01 -2.64 0.00; Al 1.80 2.44 0.00; V 1.83 -1.03 -2.25; V 1.83 -1.03 2.25; Al 1.79 -2.60 0.00", "strain energy of the fixed cell, eV": 0.13}}}, "run_times": ["r²SCAN relaxation of the perfect supercell, in our DFT code (128 atoms): 65 s on 16 vCPUs (AMD EPYC).", "r²SCAN single points at the full cutoff, on the fine mesh with a search for lower electronic states, and on the coarse mesh, in our DFT code, 5 runs (128 to 129 atoms): 1,076 to 3,375 s each on 16 vCPUs (AMD EPYC, Intel Xeon).", "single points in PBEsol, RPBE, optB86b-vdW, in our DFT code, 3 runs (128 atoms): 137 to 458 s each on 8 vCPUs (AMD EPYC, Intel Xeon).", "relaxations of a reference crystal or molecule in each functional, in our DFT code, 10 runs (1 to 8 atoms): 5 to 43 s each on 8 vCPUs (AMD EPYC).", "a search for single sites' forms with the learned potential PET-OMat-S 1.0, which only proposes structures, 2 runs (128 atoms): 52 to 64 s each on 4 vCPUs (AMD EPYC).", "r²SCAN relaxations of one site, in our DFT code, 2 runs (128 atoms): 166 to 196 s each on 8 vCPUs (AMD EPYC).", "a search for forms and paths with the learned potential PET-OMat-S 1.0, which only proposes structures, 2 runs (129 atoms): 1,926 to 2,009 s each on 8 vCPUs (AMD EPYC).", "a stretch of the search for the lowest path, which is many r²SCAN relaxations and elastic bands, in our DFT code, 5 runs (129 atoms): 1,297 to 4,340 s each on 16 vCPUs (AMD EPYC, Intel Xeon).", "r²SCAN single points at the full cutoff, on the fine mesh with a search for lower electronic states, and on the coarse mesh, in our DFT code (129 atoms): 68 s on one H100.", "single points in PBEsol, RPBE, optB86b-vdW, in our DFT code (129 atoms): 36 s on one H100.", "single points in HSE06, in our DFT code (129 atoms): 55 s on one H100."]}